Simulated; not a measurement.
{"formula": "ScB2C", "space_group": "Pbam", "property": "orbital make-up of the electronic states", "method": {"name": "r²SCAN, with Löwdin's projections of the states", "program": "our DFT code", "known_error": "In our tests on 61 crystals, our DFT code and VASP agreed within 0.05 eV on a centre and 1 point on a share nine times in ten, but another choice of orbitals often changes a share by 10 to 60% of itself, and typically moves a centre by 0.1 eV, or by 0.3 for an early metal's d and 0.7 for a metal's p."}, "notes": ["Our DFT code projects the states on free atoms' orbitals, made orthogonal by Löwdin's method, and our own script averages over energy, so counts and shares are approximate.", "A shell's centre is the mean energy of the middle 80% of its filled states, over all its element's atoms, and its marks are the means around their 10% and 90% points. Its count includes its share of the bonds, so a formally empty shell has one too.", "Energies are from the Fermi level, and states are counted down to −17 eV. A shell may have gaps between its marks, so its centre is a mean and needn't be a level. Weight in a distant band can pull a mark far out, and the centre too.", "Densities of states are of both spins, and are converged to about 5%, except beside narrow peaks and in dips. Those at the Fermi level are averaged over about 0.1 eV, so beside a steep edge they take in its tail.", "The rest of the states lies in shells that aren't named, such as most elements' outer s, or in no orbital, as between the atoms. Most metals' empty p shells aren't projected on, so their neighbours' counts and shares take in part of that weight.", "The d shell of Sc is wide enough to take in part of the neighbours' states, so its weight in the filled states and at the Fermi level can be too high."], "structure": {"cell": {"a": 6.56, "b": 6.69, "c": 3.391}, "sites": [["Sc", "4g", 0.1897, 0.1933, 0], ["B", "4h", 0.0955, 0.9079, 0.5], ["B", "4h", 0.1529, 0.4678, 0.5], ["C", "4h", 0.0407, 0.6796, 0.5]], "relaxed_in": "r²SCAN", "starting_structure": "a guess, made by putting other elements into another crystal's structure, and relaxing or resizing it with learned potentials"}, "values": {"filled_shells": {"Sc 3d": {"electrons_per_atom": 1.7, "centre_eV": -3.49, "lower_mark_eV": -9.9, "upper_mark_eV": -0.5}, "B 2p": {"electrons_per_atom": 2.5, "centre_eV": -5.47, "lower_mark_eV": null, "upper_mark_eV": -1.6}, "C 2p": {"electrons_per_atom": 3.4, "centre_eV": -5.44, "lower_mark_eV": -10.1, "upper_mark_eV": -1.9}}, "states_at_the_fermi_level_per_eV_per_atom": 0.2, "mean_states_per_eV_per_atom_in_ranges_from_the_fermi_level": {"−1.5 to 0 eV": 0.19, "−0.3 to 0 eV": 0.19, "0 to 0.3 eV": 0.19, "0 to 1.5 eV": 0.2}, "shares_at_the_fermi_level_percent": {"Sc 3d": 57, "B 2p": 28, "C 2p": 10, "the rest": 5}, "states_at_the_fermi_level_per_eV_per_atom_of_its_element": {"Sc 3d": 0.45, "B 2p": 0.11, "C 2p": 0.078}}, "ground_state": {"method": "r²SCAN", "program": "our DFT code", "energy_above_hull_meV_per_atom": 19, "magnetic_order": "none"}, "notes_on_the_results": {"notes": ["Part of B 2p lies far down, among the s bands, which pull its lower mark down to −12.1 eV, so that isn't given as a value.", "Within 1.5 eV of the Fermi level the density of states, per eV and atom and averaged over about 0.1 eV, is highest (0.24) at −1.20 eV. Within 1.5 eV of the Fermi level it is lowest (0.16) at −0.50 eV."]}, "run_times": {"this_property": ["Our DFT code, r²SCAN single point with density of states (16 atoms, 396 k-points, 1,900-point k-mesh for the density of states): 29 s on 16 vCPUs (AMD EPYC)."]}}